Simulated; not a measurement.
{"formula": "Fr3OsO4", "space_group": "I4/mmm", "property": "magnetic ordering temperature, exchange couplings and magnons", "method": {"name": "r²SCAN fit to collinear orders' energies, with a classical Monte Carlo", "program": "The DFT code and UppASD 6.0.2", "known_error": "On insulators in our tests, it came within a quarter of the measured ordering temperature for 8 of 17, and was mostly too high."}, "notes": ["These values belong to the calculated collinear order, which may well not be the real one, and another order would have others.", "The couplings are from the energies of collinear orders, with the relaxed crystal held. 12 runs were made, in cells of up to 32 atoms. The k-meshes have 27 to 63 points. The order's distortion, which is averaged out of the structure, is left out of these runs too. It lowers the calculated order, so the model can understate that order's stability and its ordering temperature.", "The Curie–Weiss temperature is much rougher than an ordering temperature, and can have the wrong sign where couplings compete.", "With the same couplings, quantum spins S would have mean-field and Curie–Weiss temperatures (S + 1)/S times as large as these classical ones.", "The values leave out spin–orbit coupling.", "The remaining notes are on the crystal's structure and ground state.", "Nearly all the compounds of Fr from which the hull is built are copies of like elements' compounds, so a missing competing phase is likelier than usual.", "The magnetic orders were compared without spin–orbit coupling, which is strong on Os, and can change which is lowest.", "r²SCAN can choose the wrong magnetic order, or give one to a crystal that really has none."], "caution": "Some of these results are doubtful; see the notes after them.", "structure": {"cell": {"a": 6.97, "c": 8.128}, "sites": [["Fr", "2a", 0, 0, 0], ["Fr", "4d", 0, 0.5, 0.25], ["Os", "2b", 0, 0, 0.5], ["O", "8h", 0.3133, 0.3133, 0]], "relaxed_in": "r²SCAN", "starting_structure": "a guess, made by putting other elements into another crystal's structure, with its cell estimated from like compounds, by learned potentials and a fit to DFT's volumes"}, "values": {"curie_temperature_K": null}, "ground_state": {"method": "r²SCAN", "program": "dft", "energy_above_hull_meV_per_atom": 0, "magnetic_order": "ferromagnetic", "kind_of_order_is_decided_in_this_method": false}, "notes_on_the_results": {"notes": ["The fit is too poor for any of the figures below to be given as a value. Such a misfit comes from couplings of more than two spins, from orbitals that are filled differently in different orders, or from longer couplings than could be fitted.", "They are fitted to E = −Σ J e·e over pairs of unit vectors, so a positive J favours parallel spins. There are 3 couplings, out to 8.1 Å, which take in those of longer bonds. Of the couplings, 2 are too small to tell from none, and taken as none. The fit misses the energies by 18 meV per spin, where those energies span 58 meV per spin. The spins are Os 1.0 μB, by the orders' net moments.", "The chief couplings in meV, each with the first atom's number of such neighbours: Os–Os −6.51 (2 at 8.13 Å).", "All of one atom's couplings add up to: Os −13.0 meV.", "Cooled in UppASD, the model ends in a spiral or canted state, 13 meV per spin below this order. In that state the Os–Os pairs at 8.13 Å that are parallel in this order have a mean cosine of −1.00. The gain is under twice what the fit misses its own energies by, so it doesn't show which state is really lower.", "In a classical Monte Carlo (UppASD) it is disordered even at a twenty-fifth of the 50 K of mean field, so no ordering temperature or magnons are given. Its couplings of over a twentieth of the strongest join the spins only into chains. The Curie–Weiss temperature is −50 K for these classical spins.", "The remaining notes are on the crystal's structure and ground state.", "The magnetic order is undecided, since the lowest states are too close to rank with confidence.", "A distortion to a lower symmetry shifts atoms by up to 0.07 Å, which is averaged out in the structure that is given.", "Without a U, the gap in r²SCAN of a compound with moments on an open d shell can be several times too narrow."]}, "run_times": {"this_property": ["r²SCAN single point, 8 runs (spin-polarised): from 21 s (16 atoms, 63 k-points) to 3.4 min (32 atoms, 32 k-points) on 16 vCPUs, summing to 9.2 min.", "r²SCAN single point, 4 runs (16 atoms, spin-polarised): from 48 s (54 k-points) to 4.3 min (63 k-points) on 4 vCPUs (Intel Xeon), summing to 10 min.", "UppASD, classical Heisenberg Monte Carlo temperature scan with the model's ground state (2 spins and 2 couplings per cell, supercells of some thousands of spins): 20 s on 16 vCPUs (Intel Xeon).", "Together these used 3.2 vCPU-hours."]}}